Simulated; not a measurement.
{"formula": "Nb3PdAg", "space_group": "I4mm", "property": "plasma frequency and Fermi velocity", "method": {"name": "r²SCAN", "program": "The DFT code and BoltzTraP2 26.3.1", "known_error": "In our tests on 28 metals, its plasma frequencies missed the measured ones by 13% in the median and were mostly too high, most of all in the magnets Fe and FeSn, at 1.7 and 2.6 times the measured."}, "notes": ["BoltzTraP2 interpolated the bands from 1470 irreducible k-points. The sums over the Fermi surface are at 300 K, without spin–orbit coupling. The plasma frequency is Drude's, unscreened. All electrons are taken to have one mean free path λ, which isn't calculated. Correlations that make electrons heavier are left out."], "values": {"plasma_frequency_eV": 4.2, "rms_fermi_velocity_1e5_m_per_s": 4.62, "resistivity_times_mean_free_path_1e-16_ohm_m2": 13.8, "lowest_plasma_frequency_eV": 3.32, "highest_plasma_frequency_eV": 4.57, "resistivity_times_mean_free_path_along_best_axis_1e-16_ohm_m2": 11.2, "resistivity_times_mean_free_path_along_worst_axis_1e-16_ohm_m2": 25.2}, "structure": {"cell": {"a": 3.335, "c": 15.479}, "sites": [["Nb", "2a", 0, 0, 0], ["Nb", "2a", 0, 0, 0.2011], ["Nb", "2a", 0, 0, 0.5975], ["Pd", "2a", 0, 0, 0.7951], ["Ag", "2a", 0, 0, 0.394]], "relaxed_in": "r²SCAN", "starting_structure": "a guess, made by putting other elements into a known structure and scaling its cell"}, "ground_state": {"method": "r²SCAN", "program": "dft", "energy_above_hull_meV_per_atom": 69, "magnetic_order": "none"}, "notes_on_the_results": {"notes": ["The plasma frequency is 4.57 eV in the ab plane and 3.32 along c, with a root mean square of 4.20. On their own k-mesh, these sums have 0.54 states per eV and atom at the Fermi level.", "The resistivity times λ is 11.2 × 10⁻¹⁶ Ω m² in the ab plane and 25.2 along c, with a harmonic mean of 13.8."]}, "run_times": {"this_property": ["r²SCAN single point with band energies, 5 runs (5 atoms, 576 k-points): from 14 s (bands at 87 k-points) to 33 s (bands at 320 k-points) on 4 vCPUs (AMD EPYC), summing to 1.9 min.", "r²SCAN single point with band energies, 2 runs (5 atoms, 576 k-points): 7 s (bands at 525 k-points) and 17 s (bands at 1,470 k-points) on 16 vCPUs (AMD EPYC).", "BoltzTraP2, band interpolation and Boltzmann transport, 4 runs (5 atoms, 4 bands): from 4 s (87 irreducible k-points) to 16 s (1,470 irreducible k-points) on 4 vCPUs (AMD EPYC), summing to 29 s.", "Together these used 16 vCPU-minutes."]}}